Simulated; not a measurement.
{"title": "Diffusion of Li through Ti₂AlN, as an interstitial", "series": ["Guests in Ti₂AlN, between the sites", "Li in conducting nitrides, between the sites"], "method": "Plane-wave PAW DFT in our DFT code, in a neutral periodic cell of the ideal crystal, of fixed size, at 0 K, with no zero-point energy or spin–orbit coupling. The learned potential PET-OMat-S 1.0 proposed starting structures, and gives none of the values. r²SCAN relaxed them with quicker settings: a 2×2×2 k-mesh, a smearing of 0.2 eV, coarser grids, larger cores for a host's late metals, and plane waves that fade out around 390 eV. r²SCAN's energies are single points at those structures, on a 6×6×5 mesh (interpolated from a coarser one) with that cutoff at 510 eV and a search for lower electronic and magnetic states, and are extrapolated from a smearing of 0.1 eV to none. PBEsol, RPBE and optB86b-vdW gave single points on the coarse mesh, with spin only where r²SCAN has moments and with those structures stretched to each one's own lattice, and take r²SCAN's correction for the mesh.", "search": "The potential found 10 forms and tried 42 paths between them. r²SCAN then made 11 relaxations, screened the saddles that could matter by single points, and made 4 climbing-image elastic bands, from bent starts. No saddle's vibrations were calculated. The search lets the guest push out a host atom that stays near, but adds no other defect to the ideal crystal. This is diffusion through the perfect lattice, while in a real film grain boundaries are often much faster.", "definitions": "The migration barrier is the highest saddle of the lowest path found on which the guest can travel without end, over the defect's lowest form. The highest saddle over the guest's own element is the solution energy plus the barrier. The guest comes from body-centred cubic Li. A relaxation volume is by how much the defect would swell the crystal at a fixed shape (which the bulk modulus also assumes), and directions are on the conventional cell's three axes.", "known_errors": "Interstitials' barriers in compounds haven't been checked against measurements. In tests, a final mesh 1.6 times as dense moved 9 barriers by 0.01 eV on average (0.4% of their size, and 0.03 eV at most), and 21 vacancies' formation energies by 0.03 eV on average (1.4% of their size, and 0.13 eV at most). Cells of twice the size moved 14 barriers by 0.09 eV on average (3.0% of their size, and 0.39 eV at most), and 12 vacancies' formation energies by 0.07 eV on average (2.3% of their size, and 0.29 eV at most). VASP in our DFT code's place moved 7 barriers by 0.01 eV on average (0.3% of their size, and 0.02 eV at most), and 4 vacancies' formation energies by 0.01 eV on average (0.3% of their size, and 0.02 eV at most). The search can miss a lower path or form. Of 53 routes that a test searched again, twice as hard and with other potentials, 4 ended with a saddle or a resting form over 0.1 eV lower, and 2 with one that much higher, by up to 23% of the barrier. ", "doubts": ["Some of these results are doubtful; see the notes after them."], "host": {"name": "Ti₂AlN", "structure": "layered MAX phase", "space_group": "P6_3/mmc (194)", "r²SCAN lattice constants, Å": [2.977, 2.977, 13.621], "r²SCAN bulk modulus, GPa": 167, "supercell": "128 sites, at least 11.91 Å from their images", "formation energy, eV per atom": {"r²SCAN": -1.3, "PBEsol": -1.29, "RPBE": -1.07, "optB86b-vdW": -1.28}, "r²SCAN mean Bader charges, e": {"Ti": 1.36, "Al": -0.84, "N": -1.88}}, "values": {"migration barrier, eV": {"r²SCAN": 0.53, "PBEsol": 0.55, "RPBE": 0.5, "optB86b-vdW": 0.53}, "solution energy, eV": {"r²SCAN": 1.95, "PBEsol": 1.94, "RPBE": 1.89, "optB86b-vdW": 1.89}, "highest saddle over the guest's own element, eV": {"r²SCAN": 2.48, "PBEsol": 2.49, "RPBE": 2.39, "optB86b-vdW": 2.42}, "directions": "That barrier is for travel within the (0 0 1) plane or any equivalent.", "migration barrier in all three dimensions (an upper bound), eV": {"r²SCAN": 3.95, "PBEsol": 4.06, "RPBE": 3.85, "optB86b-vdW": 3.92}, "agreement": "r²SCAN, PBEsol, RPBE and optB86b-vdW put the migration barrier from 0.50 to 0.55 eV, a spread of 9% of r²SCAN's value."}, "rates": {"about": "Each is log₁₀ of a rate in s⁻¹, as ν exp(−E/kT) with that functional's energy. ν is 6.4 THz, the frequency in a sine-shaped well of the limiting hop's r²SCAN height, length and mass. That leaves out the entropy and the number of equivalent hops, which can add two or more decades, and an error of 0.1 eV is 0.75 decades at 400 °C.", "one interstitial's passages over the highest saddle": {"100 °C": {"r²SCAN": 5.6, "PBEsol": 5.4, "RPBE": 6.1, "optB86b-vdW": 5.7}, "400 °C": {"r²SCAN": 8.8, "PBEsol": 8.7, "RPBE": 9.1, "optB86b-vdW": 8.8}, "800 °C": {"r²SCAN": 10.3, "PBEsol": 10.2, "RPBE": 10.5, "optB86b-vdW": 10.3}}}, "the lowest form, in r²SCAN": {"form": "The guest lies off the sites, 1.72 Å from the nearest.", "guest's nearest atoms' distances, Å": {"Al": [2.15, 2.15, 2.16], "Ti": [2.79, 2.79, 2.79, 2.8, 2.8, 2.8]}, "guest's Bader charge, e": 0.76, "guest's Bader volume, Å³": 2.7, "guest's moment, μB": 0.0, "relaxation volume, Å³": 8.3, "atoms around the guest (x y z from it, Å)": "Al 0.01 -2.15 0.00; Al -1.86 1.09 0.00; Al 1.87 1.08 0.00; Ti -1.49 -0.86 -2.20; Ti 1.49 -0.86 -2.20; Ti 0.00 1.72 -2.20; Ti 1.49 -0.86 2.20; Ti -1.49 -0.86 2.21; Ti 0.00 1.72 2.20; N 0.01 0.00 -3.38; N 0.00 0.00 3.38; Al -2.99 -1.73 0.00; Al 3.00 -1.73 0.00; Al 0.01 3.46 0.00"}, "the highest saddle, in r²SCAN": {"on a hop in which": "the guest moves 2.97 Å", "guest's nearest atoms' distances, Å": {"Al": [2.11, 2.44, 2.45], "Ti": [2.51, 2.51]}, "guest's moment, μB": 0.0, "relaxation volume, Å³": 10.3, "atoms around the guest (x y z from it, Å)": "Al 0.01 -2.11 0.00; Al -1.52 1.91 0.00; Al 1.53 1.91 0.00; Ti 0.00 0.99 -2.30; Ti 0.00 0.99 2.31; Al 2.94 -0.76 0.00; Al -2.95 -0.76 0.00; Ti -1.49 -1.65 -2.23; Ti -1.49 -1.65 2.23; Ti 1.50 -1.65 -2.23; Ti 1.50 -1.65 2.23"}, "path": {"about": "Energies here are r²SCAN's with the quicker settings, over form A, which is the lowest with the final ones. These hops can be repeated without end, and each round advances the guest by 2.98 Å along [1 0 0] on average.", "forms": {"A": {"energy, eV": 0.0, "form": "The guest lies off the sites, 1.72 Å from the nearest."}}, "hops": [{"from": "A", "to": "A", "in which": "the guest moves 2.97 Å", "top, eV": 0.52}]}, "notes_on_the_results": {"doubts": ["The final run for another saddle fell 0.13 eV into another electronic or magnetic state, and the atoms weren't relaxed again."]}, "run_times": ["r²SCAN relaxation of the perfect supercell, in our DFT code (128 atoms): 70 s on 16 vCPUs (AMD EPYC).", "r²SCAN single points at the full cutoff, on the fine mesh with a search for lower electronic states, and on the coarse mesh, in our DFT code, 5 runs (128 to 129 atoms): 373 to 891 s each on 32 vCPUs (AMD EPYC, Intel Xeon).", "single points in PBEsol, RPBE, optB86b-vdW, in our DFT code, 2 runs (128 to 129 atoms): 147 to 2,526 s each on 8 vCPUs (AMD EPYC, Intel Xeon).", "relaxations of a reference crystal or molecule in each functional, in our DFT code, 10 runs (1 to 8 atoms): 4 to 39 s each on 8 vCPUs (AMD EPYC, Intel Xeon).", "a search for forms and paths with the learned potential PET-OMat-S 1.0, which only proposes structures (129 atoms): 907 s on 8 vCPUs (Intel Xeon).", "a stretch of the search for the lowest path, which is many r²SCAN relaxations and elastic bands, in our DFT code, 2 runs (129 atoms): 3 to 3,103 s each on 16 vCPUs (AMD EPYC, Intel Xeon)."]}